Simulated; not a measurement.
{"property": "local vibrational modes of a defect", "host": "SiGe, ordered as zinc blende (the real alloy is random)", "formula": "SiGe", "defect": "an interstitial O paired with an interstitial O", "symbol": "O_i–O_i", "charge": "0", "space_group_of_the_host": "F-43m", "series": ["Local modes of an interstitial O paired with another defect, in SiGe, ordered as zinc blende (the real alloy is random)", "Local modes of O_i–O_i in SiGe, ordered as zinc blende (the real alloy is random), by charge", "Local modes of O_i–O_i(0) across hosts"], "method": "Every value is calculated by DFT, and not measured, in the plane-wave PAW program VASP 6.6.1, and is in the meta-GGA r²SCAN unless it's under another method's name. The cell has 64 sites, on the lattice of r²SCAN in our DFT code, with a shifted 2×2×2 k-mesh, a cutoff of 500 eV and the PAW files Ge_d, O_GW_new and Si. Each run began with a rough one in PBEsol. The form and spin that it starts from were the lowest at this charge in HSE06, in a search of many sites, shapes and spins in our DFT code, on an earlier build, in which this charge is stable for some Fermi levels. That leaves out states whose carrier spreads into the host's bands. Such a search misses a lower form in about 4% of cases. r²SCAN relaxed that start, and moved each light atom (O#1 and O#2) by ±0.02 Å along three axes. The other force constants began as the perfect supercell's in r²SCAN, with guessed springs for new bonds. Those that a local mode needs were then calculated, by further moves along it, until at least 95% of it lay along calculated moves. That analysis is by our own code. To compare methods, r²SCAN, the screened hybrid HSE06 and the GGAs PBEsol and RPBE were each set to relax the defect in a cell of 64 sites with one k-point, and to move it there along the highest of those modes, up to three (only the highest of a degenerate set), allowing for a small change in their shape. All keep that one lattice. Each method's own would change its values. There is no dispersion term, spin–orbit coupling, temperature or zero-point expansion of the lattice.", "lab_check": "For modes of heavier atoms, r²SCAN passed a check against 45 measured lines in semiconductors, with none in an oxide. It found no mode for one. Its harmonic values of the rest were 2.0% off on average and 9% at worst, and its changes between defects in one host were 8% off, with the right sign in 269 of the 270 that were over 3%. HSE06 was about 2% off, and PBEsol and RPBE 3 to 4% too low. Over both H and heavier atoms, 45 isotope shifts were 4.6% off. Most of the measured lines were read in abstracts, reviews and tables, and no mode in a gap of the host's bands was among them.", "known_error": "No larger cell was tried in this host. In silicon, a cell of this size with this k-mesh mostly gave wavenumbers up to 3% lower than one of 216 sites, and another structure for H beside Pt or Ag. Harder PAW files at 950 eV changed 115 defects' modes by 0.5% on average and 7% at most. Moving every atom changed three defects' by at most 0.2%. A mode near a band's edge can count as local in one cell and not in another, and one can be missed if it's weakly localised, above all in a gap, or if it lies mostly on a displaced neighbour. Under 1,000 cm⁻¹ HSE06's values, which come from its forces, are now and then rough. ", "definitions": "A local mode here lies outside the perfect crystal's phonon bands (over 1% above their top, or in a gap and 2.5% clear of them), and has at least 30% of its kinetic energy on the light atoms and their neighbours. The defect's other atoms may have modes of their own, which are given apart, and only where they were calculated and lie over 2% above the bands. The point group is that of the atoms within about 3 Å of the defect, to 0.05 Å. Modes that it makes degenerate are given as one, at their mean, since the cell's shape and its k-points can split them, and can lower the point group too. Wavenumbers are harmonic unless they're called anharmonic, and are for each element's commonest isotope. Whether a mode shows in infrared absorption or Raman scattering isn't calculated. A light atom's force constants and own wavenumbers are with every other atom held, along its three principal axes, and aren't lines of a spectrum. Its quartiles are those of the wavenumbers among which its kinetic energy along that axis is shared once all atoms move. Inside the host's bands these are rough, since they rest mostly on the perfect crystal's force constants, and are no sharp lines. A small v is a vacancy.", "notes": ["The perfect host's force constants were calculated with the PAW file Ge_d_GW in place of Ge_d."], "structure_in_r²SCAN": {"shape": "One O lies between the sites, with 1 Si at 1.61 Å and 1 Ge at 1.81 Å. One O lies between the sites, with 1 Si at 1.62 Å and 1 Ge at 1.83 Å. Those two atoms are 2.52 Å apart.", "point_group": "Cs", "atoms_Å": {"O#1": "0.000 0.000 0.000", "O#2": "1.279 1.536 1.533", "Si#3": "1.509 0.404 0.404", "Ge#4": "-0.549 -1.221 -1.221", "Ge#5": "-0.400 2.055 2.055", "Ge#6": "2.648 1.714 -1.176", "Ge#7": "2.648 -1.175 1.714"}, "largest_force_left_eV/Å": 0.005}, "electrons_in_r²SCAN": {"net_spin_μB": 0, "least_gap_within_one_spin_at_the_k_point_eV": 1.35, "energies_of_other_net_spins_above_it_unrelaxed_with_64_sites_and_one_k_point_eV": {"2 μB": 1.46}}, "top_of_the_host's_phonon_bands_in_r²SCAN": "416 cm⁻¹, from the force constants of a perfect cell of 216 sites.", "local_modes": [{"r²SCAN_wavenumber_cm⁻¹": 981, "degeneracy": 1, "lies": "136% above the host's phonon bands", "motion": "It mainly stretches Si#3–O#1.", "shares_of_its_kinetic_energy": {"O#1": 0.7, "Si#3": 0.27}, "moves_for_a_longest_of_1": {"O#1": "-0.82 -0.40 -0.40", "O#2": "0.08 -0.10 -0.10", "Si#3": "0.39 0.18 0.18"}, "changes_of_bonds_with_those_moves": {"O#1–Si#3": 1.43, "O#1–Ge#4": -0.84, "O#2–Si#3": -0.36, "O#2–Ge#5": 0.13}, "direction_of_O#1's_move": "20° from a ⟨111⟩ direction", "isotopes_in_r²SCAN": [{"change": "¹⁸O in place of ¹⁶O at O#1 and O#2", "wavenumber_cm⁻¹": 942, "shift_cm⁻¹": -39.6}, {"change": "³⁰Si in place of ²⁸Si at Si#3", "wavenumber_cm⁻¹": 973, "shift_cm⁻¹": -8.7}], "by_method_with_64_sites_and_one_k_point_cm⁻¹": {"r²SCAN": 975, "HSE06": 987, "PBEsol": 924, "RPBE": 920}, "methods'_range_as_%_of_their_mean": 7.0}, {"r²SCAN_wavenumber_cm⁻¹": 945, "degeneracy": 1, "lies": "127% above the host's phonon bands", "motion": "It mainly stretches Si#3–O#2.", "shares_of_its_kinetic_energy": {"O#2": 0.7, "Si#3": 0.24, "O#1": 0.05}, "moves_for_a_longest_of_1": {"O#1": "-0.18 -0.13 -0.13", "O#2": "-0.29 0.68 0.68", "Si#3": "0.14 -0.30 -0.30"}, "changes_of_bonds_with_those_moves": {"O#1–Si#3": 0.21, "O#1–Ge#4": -0.26, "O#2–Si#3": 1.43, "O#2–Ge#5": -0.69}, "direction_of_O#2's_move": "17° from a ⟨110⟩ direction", "isotopes_in_r²SCAN": [{"change": "¹⁸O in place of ¹⁶O at O#1 and O#2", "wavenumber_cm⁻¹": 904, "shift_cm⁻¹": -40.5}, {"change": "³⁰Si in place of ²⁸Si at Si#3", "wavenumber_cm⁻¹": 937, "shift_cm⁻¹": -7.7}], "by_method_with_64_sites_and_one_k_point_cm⁻¹": {"r²SCAN": 939, "HSE06": 950, "PBEsol": 884, "RPBE": 879}, "methods'_range_as_%_of_their_mean": 7.8}, {"r²SCAN_wavenumber_cm⁻¹": 598, "degeneracy": 1, "lies": "44% above the host's phonon bands", "motion": "It's shared by O#1 and O#2.", "shares_of_its_kinetic_energy": {"O#1": 0.43, "Si#3": 0.27, "O#2": 0.19, "Ge#4": 0.09}, "moves_for_a_longest_of_1": {"O#1": "-0.22 0.69 0.69", "O#2": "-0.66 -0.07 -0.07", "Si#3": "0.58 0.09 0.09", "Ge#4": "-0.06 -0.15 -0.15", "Ge#5": "0.08 0.00 0.00"}, "changes_of_bonds_with_those_moves": {"O#1–Si#3": 0.46, "O#1–Ge#4": 1.08, "O#2–Ge#5": -0.64}, "direction_of_O#1's_move": "13° from a ⟨110⟩ direction", "isotopes_in_r²SCAN": [{"change": "¹⁸O in place of ¹⁶O at O#1 and O#2", "wavenumber_cm⁻¹": 577, "shift_cm⁻¹": -20.9}, {"change": "³⁰Si in place of ²⁸Si at Si#3", "wavenumber_cm⁻¹": 592, "shift_cm⁻¹": -5.4}], "by_method_with_64_sites_and_one_k_point_cm⁻¹": {"r²SCAN": 601, "HSE06": 606, "PBEsol": 576, "RPBE": 573}, "methods'_range_as_%_of_their_mean": 5.7}, {"r²SCAN_wavenumber_cm⁻¹": 529, "degeneracy": 1, "lies": "27% above the host's phonon bands", "motion": "It mainly stretches Ge#5–O#2.", "shares_of_its_kinetic_energy": {"O#2": 0.43, "Si#3": 0.26, "Ge#5": 0.17, "O#1": 0.07, "Ge#4": 0.02}, "moves_for_a_longest_of_1": {"O#1": "-0.14 0.27 0.27", "O#2": "1.00 -0.01 -0.02", "Si#3": "0.36 -0.33 -0.32", "Ge#4": "-0.02 -0.07 -0.07", "Ge#5": "-0.28 0.07 0.07"}, "changes_of_bonds_with_those_moves": {"O#1–Si#3": 0.17, "O#1–Ge#4": 0.42, "O#2–Si#3": 0.34, "O#2–Ge#5": 1.21}, "direction_of_O#2's_move": "1° from a ⟨100⟩ direction", "isotopes_in_r²SCAN": [{"change": "¹⁸O in place of ¹⁶O at O#1 and O#2", "wavenumber_cm⁻¹": 514, "shift_cm⁻¹": -15.0}]}, {"r²SCAN_wavenumber_cm⁻¹": 459, "degeneracy": 1, "lies": "10% above the host's phonon bands", "motion": "It's mostly a motion of other atoms, with under a tenth of its kinetic energy on O#1 and O#2.", "shares_of_its_kinetic_energy": {"Si#3": 0.77, "Ge#6": 0.08, "Ge#7": 0.08}, "moves_for_a_longest_of_1": {"O#1": "0.00 -0.13 0.14", "O#2": "0.01 -0.10 0.10", "Si#3": "0.00 0.70 -0.71", "Ge#6": "-0.06 -0.11 0.15", "Ge#7": "0.06 -0.15 0.11"}, "isotopes_in_r²SCAN": [{"change": "¹⁸O in place of ¹⁶O at O#1 and O#2", "wavenumber_cm⁻¹": 458, "shift_cm⁻¹": -0.6}, {"change": "³⁰Si in place of ²⁸Si at Si#3", "wavenumber_cm⁻¹": 447, "shift_cm⁻¹": -11.8}]}, {"r²SCAN_wavenumber_cm⁻¹": 328, "degeneracy": 1, "lies": "in the gap between the host's phonon bands, from 244 to 345 cm⁻¹", "shares_of_its_kinetic_energy": {"O#2": 0.3, "Si#3": 0.3, "Ge#4": 0.12, "O#1": 0.05}, "moves_for_a_longest_of_1": {"O#1": "-0.27 0.21 0.21", "O#2": "0.58 0.58 0.57", "Si#3": "-0.32 0.48 0.48", "Ge#4": "-0.12 -0.19 -0.19", "Ge#5": "0.04 -0.07 -0.06", "Ge#6": "0.07 0.05 -0.08", "Ge#7": "0.07 -0.07 0.05"}, "changes_of_bonds_with_those_moves": {"O#1–Ge#4": 0.5, "O#2–Ge#5": 0.13}, "direction_of_O#2's_move": "0° from a ⟨111⟩ direction", "isotopes_in_r²SCAN": [{"change": "¹⁸O in place of ¹⁶O at O#1 and O#2", "wavenumber_cm⁻¹": 321, "shift_cm⁻¹": -7.1}, {"change": "³⁰Si in place of ²⁸Si at Si#3", "wavenumber_cm⁻¹": 325, "shift_cm⁻¹": -3.5}]}, {"r²SCAN_wavenumber_cm⁻¹": 266, "degeneracy": 1, "lies": "in the gap between the host's phonon bands, from 244 to 345 cm⁻¹", "shares_of_its_kinetic_energy": {"O#1": 0.29, "Si#3": 0.23, "Ge#7": 0.14, "Ge#6": 0.14, "O#2": 0.05, "Ge#4": 0.02}, "moves_for_a_longest_of_1": {"O#1": "-0.92 0.29 0.28", "O#2": "-0.25 -0.24 -0.25", "Si#3": "-0.53 -0.30 -0.29", "Ge#4": "0.12 0.01 0.01", "Ge#5": "-0.05 0.05 0.04", "Ge#6": "0.21 0.20 -0.15", "Ge#7": "0.21 -0.15 0.20"}, "direction_of_O#1's_move": "24° from a ⟨100⟩ direction", "isotopes_in_r²SCAN": [{"change": "¹⁸O in place of ¹⁶O at O#1 and O#2", "wavenumber_cm⁻¹": 261, "shift_cm⁻¹": -5.2}]}], "light_atoms_in_r²SCAN": [{"atom": "O#1", "neighbours_Å": {"Si#3": 1.613, "Ge#4": 1.812}, "angle_between_them_°": 128, "principal_axes": [{"axis": "-0.76 -0.46 -0.46", "force_constant_eV/Å²": 44.4, "own_wavenumber_cm⁻¹": 868, "quartiles_cm⁻¹": [600, 980, 980]}, {"axis": "-0.65 0.54 0.54", "force_constant_eV/Å²": 10.5, "own_wavenumber_cm⁻¹": 422, "quartiles_cm⁻¹": [230, 270, 600]}, {"axis": "0.00 -0.71 0.71", "force_constant_eV/Å²": 2.03, "own_wavenumber_cm⁻¹": 186, "quartiles_cm⁻¹": [140, 170, 220]}]}, {"atom": "O#2", "neighbours_Å": {"Si#3": 1.615, "Ge#5": 1.834}, "angle_between_them_°": 122, "principal_axes": [{"axis": "-0.36 0.66 0.66", "force_constant_eV/Å²": 39.9, "own_wavenumber_cm⁻¹": 824, "quartiles_cm⁻¹": [530, 940, 940]}, {"axis": "0.93 0.26 0.25", "force_constant_eV/Å²": 12.5, "own_wavenumber_cm⁻¹": 462, "quartiles_cm⁻¹": [330, 530, 530]}, {"axis": "0.00 -0.71 0.71", "force_constant_eV/Å²": 1.75, "own_wavenumber_cm⁻¹": 172, "quartiles_cm⁻¹": [100, 160, 200]}]}], "bonds_by_method_with_64_sites_and_one_k_point_Å": {"O#1–Si#3": {"r²SCAN": 1.615, "HSE06": 1.612, "PBEsol": 1.632, "RPBE": 1.635}, "O#2–Si#3": {"r²SCAN": 1.617, "HSE06": 1.615, "PBEsol": 1.636, "RPBE": 1.639}}, "host_crystal": {"primitive_cell_Å": ["2.7734 -2.7734 0.0000", "-2.7734 0.0000 -2.7734", "2.7734 2.7734 0.0000"], "supercell_matrices": {"64 sites": [[2, 4, 2], [2, 0, 2], [2, 0, -2]]}}, "run_times": ["r²SCAN relaxation, force constants and local modes, in VASP, in the small cell, on a 2×2×2 k-mesh (66 atoms): 6,954 s on 32 vCPUs (AMD EPYC).", "r²SCAN relaxation and displacements, in VASP, in the small cell (66 atoms): 1,772 s on 16 vCPUs (AMD EPYC).", "HSE06 relaxation and displacements, in VASP, in the small cell (66 atoms): 2,370 s on 32 vCPUs (AMD EPYC).", "PBEsol relaxation and displacements, in VASP, in the small cell (66 atoms): 568 s on 16 vCPUs (Intel Xeon).", "RPBE relaxation and displacements, in VASP, in the small cell (66 atoms): 841 s on 16 vCPUs (Intel Xeon).", "r²SCAN single point at another spin, in VASP, in the small cell (66 atoms): 336 s on 16 vCPUs (Intel Xeon)."]}